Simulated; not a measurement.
{"property": "segregation of a dopant, solute or vacancy to a planar fault", "host": "InP", "host_structure": "zinc-blende", "fault": "antiphase boundary on (1 1 0)", "guest": "Se on a site of P, at a charge of +1", "series": ["Guests on sites of P at the antiphase boundary on (1 1 0) in zinc-blende InP"], "definition": "A segregation energy is that of the cell with the guest at a site, less that with it at the reference, 7.3 Å from the fault's middle. A negative one means that the fault binds the guest. The two elements change places across the boundary, so that as built like atoms bond, as many of each. As the clean fault relaxed, its two sides moved 0.7 Å sideways from the ideal structure's. The cell has a uniform background of opposite charge, and no free carriers. The record is for this charge alone, which needn't be the stable one.", "method": "r²SCAN, with plane waves and PAW, in a fixed periodic cell of 192 sites, in which the faults lie 17 Å apart and the guest 11.8 Å from its images. The learned potential PET-MAD, which knows no charge, relaxed 16 starts, with the guest or its neighbours pushed off each site. r²SCAN relaxed every atom, from each ideal site, shaken and without symmetry. The plane waves faded out smoothly about a cutoff of 450 eV, with Gaussian smearing of 0.01 eV, and energies are taken to zero width. The k-mesh was 2×2×1, shifted off Γ. The DFT code's search for lower electronic states ran on each final structure, and included magnetic ones. HSE06 and PBEsol repeated the main sites as single points on r²SCAN's structures, at 300 and 300 eV. The structures were scaled by 0.995 for PBEsol, which brings the pure host to that functional's own volume. There is no spin–orbit coupling, and no vibration or temperature. Neighbours are listed out to 3.12 Å, or to 1.22 times the nearest one's distance if that is more.", "known_errors": "No segregation energy has been checked against a measurement. Wider or longer cells moved ten guests' energies by 0.003 eV (3%) on average, and at most by 0.019. A search with about three times the starts, and harder shakes, changed one of 32 cases drawn at random by over 0.01 eV: an interstitial H, by 0.08. None of those guests had a lone pair.", "segregation_energy_on_the_site_nearest_the_fault's_middle_eV": {"r2SCAN": 0.582, "HSE06": 0.566, "PBEsol": 0.54}, "agreement": "The methods agree on the sign. They span 0.042, or 7% of their mean size.", "lowest_site_near_the_fault": {"height_ang": -3.2, "segregation_energy_eV": {"r2SCAN": -0.026, "HSE06": -0.024, "PBEsol": -0.024}}, "sites": [{"height_ang": -1.0, "segregation_energy_eV": {"r2SCAN": 0.582, "HSE06": 0.566, "PBEsol": 0.54}, "r2SCAN": {"without_the_guest": {"neighbours_ang": "1 P at 2.219, 2 In at 2.594, 1 In at 2.616", "bader_charge_e": -0.66}, "neighbours_ang": "1 P at 2.334, 2 In at 2.792, 1 In at 2.843", "move_off_the_site_ang": 0.02, "bader_charge_e": -0.64, "gap_on_a_mesh_that_misses_the_band_edges_eV": 1.08}}, {"height_ang": -3.2, "segregation_energy_eV": {"r2SCAN": -0.026, "HSE06": -0.024, "PBEsol": -0.024}, "r2SCAN": {"without_the_guest": {"neighbours_ang": "1 In at 2.545, 3 In at 2.553", "bader_charge_e": -0.98}, "neighbours_ang": "1 In at 2.711, 3 In at 2.723", "move_off_the_site_ang": 0.03, "bader_charge_e": -0.88, "gap_on_a_mesh_that_misses_the_band_edges_eV": 1.34}}, {"height_ang": -5.18, "segregation_energy_eV": {"r2SCAN": 0.0}, "r2SCAN": {"without_the_guest": {"neighbours_ang": "2 In at 2.558, 1 In at 2.564, 1 In at 2.573", "bader_charge_e": -0.97}, "neighbours_ang": "2 In at 2.728, 1 In at 2.738, 1 In at 2.755", "move_off_the_site_ang": 0.01, "bader_charge_e": -0.88, "gap_on_a_mesh_that_misses_the_band_edges_eV": 1.37}}, {"height_ang": -7.35, "role": "the reference", "stands_at_eV": 0.0, "r2SCAN": {"without_the_guest": {"neighbours_ang": "1 In at 2.551, 3 In at 2.559", "bader_charge_e": -0.97}, "neighbours_ang": "3 In at 2.727, 1 In at 2.737", "move_off_the_site_ang": 0.01, "bader_charge_e": -0.88, "gap_on_a_mesh_that_misses_the_band_edges_eV": 1.44}}], "clean_fault_r2SCAN": {"energy_mJ_per_m2": 469, "expansion_along_the_normal_ang": 0.007, "volume_for_each_site_ang3": 25.77}, "perfect_crystal_r2SCAN": {"space_group": "F-43m (216)", "unstrained_cell_to_which_the_indices_refer": {"a_ang": 5.907, "b_ang": 5.907, "c_ang": 5.907, "alpha": 90.0, "beta": 90.0, "gamma": 90.0}, "bulk_modulus_at_fixed_shape_and_sites_GPa": 68, "unstrained_gap_eV": 1.03}, "structures_r2SCAN": {"about": "The atoms are those nearest the guest, in Å from it, with z along the fault's normal.", "cell_ang": [[0.0, 11.814, 0.0], [-12.53, 0.0, 0.0], [0.0, 0.0, 33.429]], "at_a_height_of_-1.0_ang": ["Se 0.000 0.000 0.000", "P 0.000 0.999 2.110", "In -2.245 -1.661 0.009", "In 2.244 -1.661 0.009", "In 0.000 1.689 -2.287", "In -2.114 2.520 2.047", "In 2.114 2.520 2.047", "P -2.090 -2.880 -2.205", "P 2.089 -2.880 -2.206", "P 4.194 0.013 0.014", "P -4.194 0.013 0.014", "In 0.000 -0.639 4.161", "P 0.000 0.047 -4.214", "P -2.116 3.060 -2.194", "P 2.116 3.060 -2.194", "In -2.086 -3.438 2.098", "In 2.086 -3.438 2.098"], "at_the_reference": ["Se 0.000 0.000 0.000", "In 0.000 1.571 2.226", "In 2.224 -1.578 0.084", "In -2.224 -1.578 0.084", "In 0.000 1.577 -2.237", "P 2.087 -2.964 -2.034", "P -2.087 -2.964 -2.034", "P 2.109 2.964 -2.014", "P -2.108 2.964 -2.014", "P 0.000 -0.017 4.179", "P 4.190 0.019 0.001", "P -4.190 0.019 0.001", "P 0.000 -0.013 -4.212", "P 2.089 -2.967 2.202", "P -2.088 -2.968 2.203", "P 2.111 2.970 2.181", "P -2.111 2.970 2.181"]}, "run_times": ["r²SCAN relaxation of the perfect crystal, in the DFT code (2 atoms): 7 s on 8 vCPUs (AMD EPYC).", "a search of a boundary's structures on the learned potential PET-MAD (32 atoms): 33 s on 16 vCPUs (Intel Xeon).", "r²SCAN relaxation of a fault, with single points of it and of the perfect crystal, in the DFT code (32 atoms): 157 s on 16 vCPUs (AMD EPYC).", "a search of a guest's sites and forms on the learned potential PET-MAD (192 atoms): 44 s on 16 vCPUs (Intel Xeon).", "r²SCAN runs of the wide cell without a guest, in the DFT code, 2 runs (192 atoms): 26 to 101 s each on 16 vCPUs (AMD EPYC, AMD EPYC 9755).", "r²SCAN relaxation and single point of a guest at one site, in the DFT code, 4 runs (192 atoms): 435 to 1,057 s each on 16 vCPUs (AMD EPYC, Intel Xeon).", "HSE06 single points on r²SCAN's structures, in the DFT code (192 atoms): 3,193 s on 32 vCPUs (AMD EPYC 9755).", "PBEsol search for the perfect crystal's volume, in the DFT code (2 atoms): 4 s on 8 vCPUs (AMD EPYC).", "PBEsol single points on r²SCAN's structures, in the DFT code, 3 runs (192 atoms): 210 to 422 s each on 16 vCPUs (Intel Xeon, Intel Xeon 6975P-C)."]}